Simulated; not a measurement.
{"subject": "Diffusion of H along the (10-12)[1-210] symmetric tilt boundary of Ru (hcp)", "series": ["Solutes and the host's own atoms diffusing along the (10-12)[1-210] symmetric tilt boundary of Ru (hcp), in which the moving element changes", "Diffusion of H along grain boundaries of Ru (hcp), in which the boundary changes", "Diffusion of H along the (10-12)[1-210] symmetric tilt boundary of metals, in which the host changes"], "method": "Plane-wave PAW r²SCAN, at a cutoff of 510 eV, with no spin–orbit coupling, zero-point energy, tunnelling or entropy. The periodic cell has 128 sites and one defect, 8.3 Å from its images. Its size is fixed, as are the atoms at its second boundary, 12.7 Å away. The perfect crystal's cell has 96 sites, and meshes that are about as dense. A learned potential proposed the defect's forms and the hops between them, some of several atoms at once, within about 4.5 Å of the boundary. An optimiser of ours then relaxed on r²SCAN's forces the forms that might be lowest, and the forms and saddles of the lowest routes, aiming at 0.03 eV/Å, on 6 k-points and with a Gaussian smearing of 0.25 eV. Those runs had no spin. Hops in which atoms pass from site to site in a ring round the cell were left out. Each relaxed hop was traced from end to end, in steps that move no atom by more than about 0.7 Å, so a short one may have no points but its ends and its top. No frequencies were calculated. Each energy is a single point on 36 k-points, with a search for lower electronic states, extrapolated from a smearing of 0.15 eV. There the program solves a few k-points and interpolates to the rest, and the search's trials take a coarser mesh. The other methods are such single points on r²SCAN's deciding structures, on 36 k-points, scaled to their own volume of Ru: PBEsol (480 eV, lengths × 0.9954) and RPBE (480 eV, lengths × 1.0116). Lengths, charges and moments are r²SCAN's. A route is a chain of hops that carries H on without end, at least partly along the named direction, and its migration barrier is its highest point over that defect's lowest form. Each activation energy counts from the lowest state in its own cell, so where the boundary binds the mover it can have a higher one than the crystal and still carry more. An activation energy adds the cost of forming that defect from the lowest state of H in the same cell, with the host's atoms taken from or given to the perfect crystal. H was made to travel only as an interstitial.", "known_errors": "In random cases without a gap, a second search, twice as hard and on another potential, changed the easiest direction's value by 0.03 eV on average (2% of the mean value), and by over 0.1 eV in 4 of 32, and the other direction's by 0.02 eV on average (1% of the mean value), and by over 0.1 eV in 3 of 32. In tests, mostly of metals' grain boundaries, a new search in a cell of about twice the area changed the easiest direction's value by 0.15 eV on average (8% of the mean value), and by over 0.1 eV in 7 of 12, and the other direction's by 0.13 eV on average (6% of the mean value), and by over 0.1 eV in 3 of 11. One ordered boundary or interface at 0 K isn't a real one, which is more disordered and has many routes.", "lab_check": "This sort missed its lab check, of activation energies in metals. Differences between guests in one metal were off by 0.41 eV, or 148% of their measured size. Differences between metals' self-diffusion were off by 0.50 eV, or 54% of their measured size. Most guests' measurements are of the triple product, which includes segregation, and were compared with the route's top over the guest in the perfect crystal. The median of three of our higher-energy boundaries stood for a polycrystal. Each was taken in its easiest direction, though a real polycrystal needs the harder ones too.", "clean_boundary": {"method": "r²SCAN", "crystal": "hcp", "disorientation_deg": 84.59, "energy_J_m2": 0.97, "excess_volume_A": 0.09, "work_of_separation_J_m2": 5.69, "roomiest_hole_radius_A": 1.89, "roomiest_hole_radius_in_the_bulk_A": 1.89, "repeat_in_coincidence_cells": 1, "found_by": "A search of 2,447 trials on interatomic potentials, ranked by the learned PET-MAD, varied the grains' slide, the boundary's number of atoms and its repeat, at the crystal's composition. r²SCAN relaxed the lowest candidates, and this is the lowest of those that ended soundly, or the simplest that ties with it."}, "in_the_perfect_crystal": [{"defect": "H on a site", "searched": {"PET-MAD": {"starts": 5, "forms": 1}, "r²SCAN": {"forms": 1}}, "forms": [{"form": "A", "H": {"neighbours_A": {"Ru": [1.92, 1.93, 1.98, 1.98, 2.4]}, "next_atom_beyond_those_A": 3.05, "Voronoi_volume_A3": 11.5, "from_the_nearest_Ru_site_A": 1.4, "Bader_charge_e": -0.18}, "over_the_lowest_form_eV": {"r²SCAN": 0.0}}], "lowest_form_over_the_lowest_state_of_H_here_eV": {"r²SCAN": 2.39, "PBEsol": 2.6, "RPBE": 2.27}}, {"defect": "H as an interstitial", "searched": {"PET-MAD": {"starts": 23, "forms": 2, "paths": 16}, "r²SCAN": {"forms": 1, "paths": 1}}, "forms": [{"form": "A", "H": {"neighbours_A": {"Ru": [1.93, 1.93, 1.93, 1.93, 1.93, 1.93]}, "next_atom_beyond_those_A": 3.31, "Voronoi_volume_A3": 7.2, "Bader_charge_e": -0.23}, "over_the_lowest_form_eV": {"r²SCAN": 0.0}}], "lowest_form_over_the_lowest_state_of_H_here_eV": {"r²SCAN": 0.0, "PBEsol": 0.0, "RPBE": 0.0}, "main_hops": [{"hop": 1, "between_forms": ["A", "A"], "atoms_that_move_A": [["H", 2.13]], "H_at_the_top": {"neighbours_A": {"Ru": [1.67, 1.67, 1.67]}, "next_atom_beyond_those_A": 2.65, "Voronoi_volume_A3": 8.2, "Bader_charge_e": -0.23}, "top_over_its_two_ends_eV": {"r²SCAN": [0.52, 0.52]}, "top_over_the_lowest_form_eV": {"r²SCAN": 0.52}}], "lowest_route_in_any_direction": {"hops_in_a_repeat": 2, "repeat_A": 4.26, "highest_hop": 1, "migration_barrier_eV": {"r²SCAN": 0.52, "PBEsol": 0.58, "RPBE": 0.49}}}], "at_the_boundary": [{"defect": "H on a site", "searched": {"PET-MAD": {"starts": 22, "forms": 8}, "r²SCAN": {"forms": 1}}, "forms": [{"form": "A", "H": {"height_A": 0.57, "neighbours_A": {"Ru": [1.83, 1.85, 1.86]}, "next_atom_beyond_those_A": 2.76, "Voronoi_volume_A3": 11.5, "from_the_nearest_Ru_site_A": 1.0, "Bader_charge_e": -0.2}, "over_the_lowest_form_eV": {"r²SCAN": 0.0}}], "lowest_form_over_the_lowest_state_of_H_here_eV": {"r²SCAN": 1.22, "PBEsol": 1.38, "RPBE": 1.18}}, {"defect": "H as an interstitial", "searched": {"PET-MAD": {"starts": 70, "forms": 21, "paths": 202}, "r²SCAN": {"forms": 9, "paths": 7, "further_tops_looked_at": 10}}, "forms": [{"form": "A", "H": {"height_A": 1.27, "neighbours_A": {"Ru": [1.91, 1.91, 1.91, 1.91, 2.18, 2.18]}, "next_atom_beyond_those_A": 3.2, "Voronoi_volume_A3": 8.1, "Bader_charge_e": -0.23}, "over_the_lowest_form_eV": {"r²SCAN": 0.0}}, {"form": "B", "H": {"height_A": 3.2, "neighbours_A": {"Ru": [1.92, 1.92, 1.93, 1.94, 1.94, 1.96]}, "next_atom_beyond_those_A": 3.3, "Voronoi_volume_A3": 7.2, "Bader_charge_e": -0.23}, "over_the_lowest_form_eV": {"r²SCAN": 0.11}}, {"form": "C", "H": {"height_A": 4.74, "neighbours_A": {"Ru": [1.93, 1.93, 1.93, 1.93, 1.93, 1.96]}, "next_atom_beyond_those_A": 3.3, "Voronoi_volume_A3": 7.2, "Bader_charge_e": -0.23}, "over_the_lowest_form_eV": {"r²SCAN": 0.12}}, {"form": "D", "H": {"height_A": 3.24, "neighbours_A": {"Ru": [1.91, 1.91, 1.91, 1.92, 1.92, 1.96]}, "next_atom_beyond_those_A": 3.28, "Voronoi_volume_A3": 7.1, "Bader_charge_e": -0.23}, "over_the_lowest_form_eV": {"r²SCAN": 0.16}}, {"form": "E", "H": {"height_A": 1.46, "neighbours_A": {"Ru": [1.77, 1.81, 1.85, 1.85]}, "next_atom_beyond_those_A": 2.44, "Voronoi_volume_A3": 8.6, "Bader_charge_e": -0.26}, "over_the_lowest_form_eV": {"r²SCAN": 0.21}}, {"form": "F", "H": {"height_A": 1.72, "neighbours_A": {"Ru": [1.82, 1.85, 1.96, 1.96, 2.01, 2.01]}, "next_atom_beyond_those_A": 3.16, "Voronoi_volume_A3": 7.3, "Bader_charge_e": -0.23}, "over_the_lowest_form_eV": {"r²SCAN": 0.22}}, {"form": "G", "H": {"height_A": 2.43, "neighbours_A": {"Ru": [1.76, 1.77, 1.78, 1.78]}, "next_atom_beyond_those_A": 2.76, "Voronoi_volume_A3": 8.3, "Bader_charge_e": -0.27}, "over_the_lowest_form_eV": {"r²SCAN": 0.45}}, {"form": "H", "H": {"height_A": 3.79, "neighbours_A": {"Ru": [1.75, 1.75, 1.75, 1.75]}, "next_atom_beyond_those_A": 2.51, "Voronoi_volume_A3": 8.0, "Bader_charge_e": -0.28}, "over_the_lowest_form_eV": {"r²SCAN": 0.55}}], "lowest_form_over_the_lowest_state_of_H_here_eV": {"r²SCAN": 0.0, "PBEsol": 0.0, "RPBE": 0.0}, "main_hops": [{"hop": 1, "between_forms": ["A", "E"], "atoms_that_move_A": [["H", 1.53]], "H_at_the_top": {"height_A": 1.43, "neighbours_A": {"Ru": [1.73, 1.76, 1.79]}, "next_atom_beyond_those_A": 2.29, "Voronoi_volume_A3": 8.7, "Bader_charge_e": -0.23}, "top_over_its_two_ends_eV": {"r²SCAN": [0.29, 0.08]}, "top_over_the_lowest_form_eV": {"r²SCAN": 0.29}}, {"hop": 2, "between_forms": ["G", "B"], "atoms_that_move_A": [["H", 1.68]], "H_at_the_top": {"height_A": 2.72, "neighbours_A": {"Ru": [1.68, 1.68, 1.7]}, "next_atom_beyond_those_A": 2.31, "Voronoi_volume_A3": 8.3, "Bader_charge_e": -0.24}, "top_over_its_two_ends_eV": {"r²SCAN": [0.2, 0.54]}, "top_over_the_lowest_form_eV": {"r²SCAN": 0.65}}, {"hop": 3, "between_forms": ["D", "F"], "atoms_that_move_A": [["H", 2.2]], "H_at_the_top": {"height_A": 2.43, "neighbours_A": {"Ru": [1.67, 1.67, 1.67]}, "next_atom_beyond_those_A": 2.45, "Voronoi_volume_A3": 8.2, "Bader_charge_e": -0.23}, "top_over_its_two_ends_eV": {"r²SCAN": [0.51, 0.45]}, "top_over_the_lowest_form_eV": {"r²SCAN": 0.67}}, {"hop": 4, "between_forms": ["H", "C"], "atoms_that_move_A": [["H", 1.66]], "H_at_the_top": {"height_A": 4.11, "neighbours_A": {"Ru": [1.66, 1.67, 1.68]}, "next_atom_beyond_those_A": 2.26, "Voronoi_volume_A3": 8.1, "Bader_charge_e": -0.24}, "top_over_its_two_ends_eV": {"r²SCAN": [0.2, 0.63]}, "top_over_the_lowest_form_eV": {"r²SCAN": 0.76}}, {"hop": 5, "between_forms": ["H", "B"], "atoms_that_move_A": [["H", 1.7]], "H_at_the_top": {"height_A": 3.56, "neighbours_A": {"Ru": [1.66, 1.67, 1.68]}, "next_atom_beyond_those_A": 2.28, "Voronoi_volume_A3": 8.1, "Bader_charge_e": -0.24}, "top_over_its_two_ends_eV": {"r²SCAN": [0.21, 0.66]}, "top_over_the_lowest_form_eV": {"r²SCAN": 0.76}}], "lowest_route_along_[1-210]": {"hops_in_a_repeat": 2, "repeat_A": {"[1-210]": 2.7, "[10-1-1]": 0.0}, "highest_hop": 1, "migration_barrier_eV": {"r²SCAN": 0.29, "PBEsol": 0.33, "RPBE": 0.27}}, "lowest_route_along_[10-1-1]": {"hops_in_a_repeat": 6, "repeat_A": {"[1-210]": 2.7, "[10-1-1]": 6.33}, "highest_hop": 5, "migration_barrier_eV": {"r²SCAN": 0.76, "PBEsol": 0.84, "RPBE": 0.71}}}], "result": {"in the perfect crystal": {"carried_in_r²SCAN_by": "H as an interstitial", "activation_energy_eV": {"r²SCAN": 0.52, "PBEsol": 0.58, "RPBE": 0.49}}, "along [1-210]": {"carried_in_r²SCAN_by": "H as an interstitial", "activation_energy_eV": {"r²SCAN": 0.29, "PBEsol": 0.33, "RPBE": 0.27}}, "along [10-1-1]": {"carried_in_r²SCAN_by": "H as an interstitial", "activation_energy_eV": {"r²SCAN": 0.76, "PBEsol": 0.84, "RPBE": 0.71}}, "segregation_energy_eV_negative_if_bound": {"r²SCAN": -0.09, "PBEsol": -0.11, "RPBE": -0.08}, "easiest_top_over_the_lowest_state_in_the_perfect_crystal_eV": {"r²SCAN": 0.2, "PBEsol": 0.22, "RPBE": 0.19}, "easiest_direction_less_the_perfect_crystal_eV": {"r²SCAN": -0.23, "PBEsol": -0.25, "RPBE": -0.22}, "agreement": "The methods agree on the sign. In r²SCAN, PBEsol and RPBE the activation energy is lower along the boundary. They span 0.03 eV, or 12% of the largest.", "with_the_segregation_energy_counted": {"about": "That difference plus the segregation energy is the change in the activation energy of the flux of H, while it's dilute and in equilibrium with the perfect crystal. A strongly bound one soon fills its sites, and then gains less.", "easiest_direction_less_the_perfect_crystal_eV": {"r²SCAN": -0.32, "PBEsol": -0.36, "RPBE": -0.3}, "agreement": "The methods agree on the sign. In r²SCAN, PBEsol and RPBE that flux has a lower activation energy along the boundary. They span 0.06 eV, or 17% of the largest."}, "log10_rates": {"about": "The common logarithm of (kT/h) exp(−E/kT), per second, with that activation energy as E. The prefactor is assumed, and entropies and correlation are left out, so it may be off by a few powers of ten.", "at_100_C": {"easiest direction": {"r²SCAN": 9.0, "PBEsol": 8.4, "RPBE": 9.2, "spread": 0.8}, "perfect crystal": {"r²SCAN": 5.9, "PBEsol": 5.1, "RPBE": 6.3, "spread": 1.2}}, "at_400_C": {"easiest direction": {"r²SCAN": 11.0, "PBEsol": 10.7, "RPBE": 11.1, "spread": 0.4}, "perfect crystal": {"r²SCAN": 9.3, "PBEsol": 8.8, "RPBE": 9.5, "spread": 0.7}}}}, "structures": {"of": "H as an interstitial, at the boundary, relaxed in r²SCAN", "cell_A": [[5.4082, 6.3328, 0.0], [-5.4082, 6.3328, 0.0], [0.0, 0.0, 25.3881]], "boundary_at_z_A": 12.69, "symbols": "Ru Ru Ru Ru Ru Ru Ru Ru Ru Ru Ru Ru Ru Ru Ru Ru Ru Ru Ru Ru Ru Ru Ru Ru Ru Ru Ru Ru Ru Ru Ru Ru Ru Ru Ru Ru Ru Ru Ru Ru Ru Ru Ru Ru Ru Ru Ru Ru Ru Ru Ru Ru Ru Ru Ru Ru Ru Ru Ru Ru Ru Ru Ru Ru Ru Ru Ru Ru Ru Ru Ru Ru Ru Ru Ru Ru Ru Ru Ru Ru Ru Ru Ru Ru Ru Ru Ru Ru Ru Ru Ru Ru Ru Ru Ru Ru Ru Ru Ru Ru Ru Ru Ru Ru Ru Ru Ru Ru Ru Ru Ru Ru Ru Ru Ru Ru Ru Ru Ru Ru Ru Ru Ru Ru Ru Ru Ru Ru H", "lowest_form_A": [[-2.7, 10.18, 0.0], [-2.7, 7.59, 0.0], [-1.35, 12.03, 1.31], [-1.35, 9.3, 1.95], [-1.35, 9.3, 23.44], [-1.35, 12.03, 24.08], [0.0, 3.85, 0.0], [0.0, 1.26, 0.0], [1.35, 5.7, 1.31], [1.35, 2.97, 1.95], [1.35, 2.97, 23.44], [1.35, 5.7, 24.08], [0.0, 10.18, 0.0], [0.0, 7.59, 0.0], [1.35, 12.03, 1.31], [1.35, 9.3, 1.95], [1.35, 9.3, 23.44], [1.35, 12.03, 24.08], [2.7, 10.18, 0.0], [2.7, 7.59, 0.0], [4.06, 12.03, 1.31], [4.06, 9.3, 1.95], [4.06, 9.3, 23.44], [4.06, 12.03, 24.08], [-2.7, 7.3, 2.92], [-2.7, 11.06, 3.44], [-1.35, 9.07, 4.53], [-1.35, 6.48, 5.02], [-2.7, 10.8, 6.07], [-2.7, 8.2, 6.61], [-1.35, 12.52, 7.66], [-1.35, 9.93, 8.16], [-2.7, 7.94, 9.24], [-2.7, 11.69, 9.77], [-1.35, 9.69, 10.74], [-1.35, 6.98, 11.36], [-2.71, 8.82, 12.69], [-2.7, 11.4, 12.69], [-1.35, 7.02, 14.02], [-1.35, 9.69, 14.64], [-2.7, 11.68, 15.62], [-2.71, 7.93, 16.14], [-1.35, 9.93, 17.23], [-1.35, 12.51, 17.72], [-2.7, 8.19, 18.77], [-2.7, 10.79, 19.31], [-1.35, 6.47, 20.37], [-1.35, 9.07, 20.86], [-2.7, 11.06, 21.95], [-2.7, 7.3, 22.47], [0.0, 0.97, 2.92], [0.0, 4.72, 3.44], [1.35, 2.73, 4.53], [1.35, 0.14, 5.02], [0.0, 4.46, 6.07], [0.0, 1.86, 6.62], [1.35, 6.18, 7.66], [1.35, 3.59, 8.16], [0.0, 1.6, 9.24], [0.0, 5.36, 9.77], [1.35, 3.36, 10.73], [1.35, 0.63, 11.38], [0.01, 2.47, 12.69], [0.03, 5.06, 12.64], [1.35, 0.63, 14.0], [1.36, 3.35, 14.65], [0.01, 5.35, 15.64], [0.0, 1.6, 16.14], [1.35, 3.59, 17.23], [1.35, 6.18, 17.73], [0.0, 1.86, 18.77], [0.0, 4.46, 19.32], [1.35, 0.14, 20.37], [1.35, 2.73, 20.86], [0.0, 4.72, 21.95], [0.0, 0.97, 22.47], [0.0, 7.3, 2.92], [0.0, 11.06, 3.44], [1.35, 9.07, 4.53], [1.35, 6.48, 5.02], [0.0, 10.8, 6.07], [0.0, 8.2, 6.61], [1.35, 12.52, 7.66], [1.35, 9.93, 8.16], [0.0, 7.94, 9.24], [0.0, 11.69, 9.77], [1.36, 9.7, 10.73], [1.36, 6.96, 11.38], [0.01, 8.82, 12.69], [0.0, 11.4, 12.69], [1.36, 6.96, 14.0], [1.35, 9.69, 14.65], [0.0, 11.68, 15.62], [0.01, 7.93, 16.14], [1.35, 9.92, 17.23], [1.35, 12.52, 17.73], [0.0, 8.19, 18.77], [0.0, 10.79, 19.31], [1.35, 6.47, 20.37], [1.35, 9.06, 20.86], [0.0, 11.06, 21.95], [0.0, 7.3, 22.47], [2.7, 7.3, 2.92], [2.7, 11.06, 3.44], [4.06, 9.07, 4.53], [4.06, 6.48, 5.02], [2.71, 10.8, 6.07], [2.7, 8.2, 6.62], [4.06, 12.52, 7.66], [4.06, 9.93, 8.16], [2.71, 7.94, 9.24], [2.71, 11.69, 9.77], [4.06, 9.69, 10.74], [4.06, 6.96, 11.38], [2.7, 8.8, 12.68], [2.68, 11.39, 12.64], [4.06, 6.96, 14.0], [4.06, 9.65, 14.65], [2.7, 11.69, 15.64], [2.71, 7.93, 16.14], [4.06, 9.92, 17.24], [4.06, 12.52, 17.73], [2.7, 8.19, 18.77], [2.7, 10.79, 19.32], [4.06, 6.47, 20.37], [4.06, 9.06, 20.86], [2.7, 11.06, 21.95], [2.7, 7.3, 22.47], [-1.35, 5.1, 13.96]], "top_of_the_easiest_route_A": [[-2.7, 10.18, 0.0], [-2.7, 7.59, 0.0], [-1.35, 12.03, 1.31], [-1.35, 9.3, 1.95], [-1.35, 9.3, 23.44], [-1.35, 12.03, 24.08], [0.0, 3.85, 0.0], [0.0, 1.26, 0.0], [1.35, 5.7, 1.31], [1.35, 2.97, 1.95], [1.35, 2.97, 23.44], [1.35, 5.7, 24.08], [0.0, 10.18, 0.0], [0.0, 7.59, 0.0], [1.35, 12.03, 1.31], [1.35, 9.3, 1.95], [1.35, 9.3, 23.44], [1.35, 12.03, 24.08], [2.7, 10.18, 0.0], [2.7, 7.59, 0.0], [4.06, 12.03, 1.31], [4.06, 9.3, 1.95], [4.06, 9.3, 23.44], [4.06, 12.03, 24.08], [-2.7, 7.3, 2.92], [-2.7, 11.06, 3.44], [-1.35, 9.07, 4.53], [-1.35, 6.48, 5.02], [-2.7, 10.8, 6.07], [-2.7, 8.2, 6.61], [-1.35, 12.52, 7.66], [-1.35, 9.93, 8.15], [-2.7, 7.93, 9.23], [-2.7, 11.68, 9.76], [-1.35, 9.69, 10.73], [-1.36, 6.98, 11.36], [-2.7, 8.81, 12.69], [-2.7, 11.4, 12.69], [-1.35, 6.97, 14.0], [-1.35, 9.69, 14.64], [-2.7, 11.68, 15.62], [-2.71, 7.94, 16.14], [-1.35, 9.92, 17.23], [-1.35, 12.52, 17.72], [-2.7, 8.19, 18.77], [-2.7, 10.79, 19.32], [-1.35, 6.47, 20.37], [-1.35, 9.07, 20.86], [-2.7, 11.06, 21.95], [-2.7, 7.3, 22.47], [0.0, 0.97, 2.92], [0.0, 4.72, 3.44], [1.35, 2.73, 4.53], [1.35, 0.14, 5.02], [0.0, 4.46, 6.07], [0.0, 1.86, 6.61], [1.36, 6.18, 7.66], [1.36, 3.59, 8.15], [0.0, 1.6, 9.24], [0.0, 5.35, 9.75], [1.35, 3.35, 10.73], [1.36, 0.63, 11.38], [0.01, 2.46, 12.69], [0.02, 5.07, 12.49], [1.36, 0.61, 14.0], [1.37, 3.35, 14.65], [0.01, 5.38, 15.7], [0.0, 1.6, 16.14], [1.36, 3.59, 17.24], [1.36, 6.19, 17.75], [0.0, 1.86, 18.77], [0.0, 4.46, 19.32], [1.35, 0.14, 20.37], [1.35, 2.73, 20.86], [0.0, 4.72, 21.95], [0.0, 0.97, 22.47], [0.0, 7.3, 2.92], [0.0, 11.06, 3.44], [1.35, 9.07, 4.53], [1.35, 6.48, 5.02], [0.0, 10.8, 6.07], [0.0, 8.2, 6.61], [1.35, 12.52, 7.66], [1.36, 9.93, 8.15], [0.0, 7.94, 9.23], [0.0, 11.69, 9.76], [1.35, 9.69, 10.73], [1.37, 6.98, 11.36], [0.01, 8.81, 12.69], [0.01, 11.4, 12.69], [1.36, 6.96, 13.99], [1.35, 9.69, 14.64], [0.0, 11.68, 15.62], [0.0, 7.94, 16.14], [1.35, 9.92, 17.23], [1.35, 12.52, 17.72], [0.0, 8.2, 18.78], [0.0, 10.79, 19.31], [1.35, 6.47, 20.37], [1.35, 9.07, 20.86], [0.0, 11.06, 21.95], [0.0, 7.3, 22.47], [2.7, 7.3, 2.92], [2.71, 11.06, 3.44], [4.06, 9.07, 4.53], [4.06, 6.48, 5.02], [2.71, 10.8, 6.07], [2.71, 8.2, 6.61], [4.06, 12.52, 7.66], [4.06, 9.93, 8.15], [2.71, 7.93, 9.23], [2.71, 11.68, 9.76], [4.06, 9.68, 10.73], [4.06, 6.96, 11.38], [2.7, 8.81, 12.68], [2.7, 11.4, 12.67], [4.05, 6.95, 14.0], [4.03, 9.64, 14.66], [2.7, 11.68, 15.63], [2.7, 7.92, 16.14], [4.05, 9.93, 17.24], [4.05, 12.52, 17.74], [2.71, 8.19, 18.78], [2.7, 10.79, 19.32], [4.06, 6.47, 20.37], [4.06, 9.07, 20.86], [2.7, 11.06, 21.95], [2.7, 7.3, 22.47], [-0.4, 4.71, 14.12]]}, "run_times": ["search for forms and paths on the learned potential PET-MAD, 12 runs (96 to 129 atoms): 2 to 295 s each on 8 vCPUs (AMD EPYC, Intel Xeon).", "search for forms and paths on the learned potential PET-MAD (129 atoms): 2,375 s on 16 vCPUs (AMD EPYC).", "r²SCAN relaxations of forms, paths and saddles in the DFT code, 15 runs (96 to 129 atoms): 218 to 2,040 s each on 8 vCPUs (AMD EPYC, Intel Xeon).", "r²SCAN single point, with a search for lower electronic states, in the DFT code, 15 runs (128 to 129 atoms): 45 to 52 s each on one H100.", "PBEsol stresses of the perfect crystal, for its lattice, in the DFT code (2 atoms): 13 s on 16 vCPUs (AMD EPYC).", "PBEsol single point, with a search for lower electronic states, in the DFT code, 6 runs (128 to 129 atoms): 23 to 40 s each on one H100.", "RPBE stresses of the perfect crystal, for its lattice, in the DFT code (2 atoms): 13 s on 16 vCPUs (AMD EPYC).", "RPBE single point, with a search for lower electronic states, in the DFT code, 6 runs (128 to 129 atoms): 25 to 33 s each on one H100.", "r²SCAN relaxations of forms, paths and saddles in the DFT code, in which at least one calculation stopped for want of memory, 9 runs: 383 to 2,305 s each on 8 vCPUs (AMD EPYC, Intel Xeon).", "r²SCAN relaxations of forms, paths and saddles in the DFT code, 9 runs (129 atoms): 300 to 1,456 s each on 16 vCPUs (AMD EPYC, Intel Xeon).", "r²SCAN single point, with a search for lower electronic states, in the DFT code, 4 runs (96 to 97 atoms): 584 to 987 s each on 8 vCPUs (AMD EPYC, Intel Xeon).", "PBEsol single point, with a search for lower electronic states, in the DFT code, 4 runs (96 to 97 atoms): 355 to 1,461 s each on 8 vCPUs (AMD EPYC, Intel Xeon).", "RPBE single point, with a search for lower electronic states, in the DFT code, 4 runs (96 to 97 atoms): 338 to 732 s each on 8 vCPUs (AMD EPYC, Intel Xeon)."]}